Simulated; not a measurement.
{"film": "amorphous Ga–Zn oxide (Ga:Zn = 5:1)", "defect": "an added N₂ molecule", "series": "N₂ molecules in amorphous Ga–Zn oxide (Ga:Zn = 5:1), from site to site", "method": "Plane-wave PAW DFT in our DFT code, at the one k-point (¼, ¼, ¼) and at the film's own fixed lattice. r²SCAN found the structures, with the middle of a smooth cutoff at 330 eV in the searches and then at 540 eV. HSE06, DD-PBE0 and HISS are single points at those structures, at 510 eV. DD-PBE0 has 1/ε∞ = 0.309 of exact exchange, by the film's calculated ε∞, and HISS is a double range-separated hybrid. An even number of electrons was relaxed without spin, and then tested for a lower magnetic state in r²SCAN, but not in the hybrids. \"HSE06, relaxed\" is no single point, but has each structure converged again in HSE06. At each charge DFT relaxed starting structures about the site. Where a first round of those gave a form of the wanted sort, with an even number of electrons, a learned potential proposed more. The lowest form of that sort was taken, which needn't be the lowest in the cell. Where hops were searched, it then settled, step by step, into any lower minimum that it reaches with its charge kept, either over less than 0.2 eV or, if that minimum is no hop away, by a way no higher than its lowest hop. The film wasn't annealed about it. Only whole, neutral N₂ was searched. The first starts lay within about 3.5 Å of the chosen O, and were followed wherever they relaxed to. No dispersion correction was added, which would lower a molecule's energy in the film. Its turning and rattling are treated as harmonic vibrations, which is crude in a wide void. A formation energy counts from the free molecule at rest. The edges are from a 2×2×2 mesh through Γ. Electrons that spread over more than a quarter of the atoms are the band's, and give no value. Atoms' charges and spins, lengths and harmonic wavenumbers are r²SCAN's, the last with all but the defect's own atoms held. A free energy adds the ideal gases, those atoms' modes and an O₂'s spin states, less the chosen O's three modes for each O of the film that those atoms include or replace, and no other change in the film's vibrations or edges. To see whether the glass itself had relaxed, each of r²SCAN's forms was undone and relaxed, which can miss a gain. A form one hop away wasn't, and may include one. It's the end of a hop that was recorded, and others may end lower. In, Ga and Zn count as bonded to O, F or N within 2.65, 2.35 and 2.5 Å, and to Cl within 0.35 more. Two anions are bonded within 2.1 Å, or 2.3 with Cl. A metal's count of O leaves out an added O₂. Its bond to O is broken or made if it passes that length by 0.15 Å on both sides. Coordinates are in Å from the middle of the defect's anions, or from the O that has most of a lone hole, as are a form's distances to the chosen site and to other forms. The film's change leaves out any atom that is added or taken out, with its bonds.", "film's_making": "The film is modelled by 8 cubic, periodic and stoichiometric cells of 174 atoms, with no surface and no hydrogen of their own. A learned potential cooled each from a melt, at 10 K/ps from 1,900 to 700 K, at no pressure. r²SCAN relaxed the cells to zero pressure, though a cube keeps a shear stress of about 1 GPa, and aged them: it put a vacancy (neutral, and +2) or a proton at each O, or a hydride beside each metal atom, relaxed, undid that and relaxed again, and kept any form that was over 0.04 eV lower with no O–O or metal–metal bond. A wider search can still find lower ones. A sputtered or ALD film isn't made so, and its structure may differ.", "known_errors": "At 30 sites of ten such defects in three compositions, r²SCAN's search was repeated with up to twice the starts and other random shakes. Of their 55 forms, 51 kept their energy within 0.05 eV. The other four differed by 0.3 to 0.5 eV (20 to 35% of r²SCAN's mean gap), two each way, so a search can miss a lower form. In cells four times as large, relaxed again in r²SCAN at the lower cutoff and with no new search, 55 formation energies moved by 0.13 eV, and 39 levels by 0.12 (root mean squares; both about 9% of that gap). Those of charged added O, of two holes and of two trapped electrons moved by up to 0.5. At the same structures, 16 r²SCAN levels differed in VASP by 0.04 eV, and 47 formation energies by 0.08 (root mean squares; 3 and 6% of that gap).", "lab_check": "No energy or level of this defect in an amorphous film was compared with a measurement, so those and their trends with composition are unchecked.", "cell": {"atoms": "Ga60 Zn12 O102", "side_Å": 12.78, "film's_density_g/cm³": 5.2}, "site": "cell 4, site 173, an O that was chosen beside its cell's widest void, though its defect then led to a lower form of the cell", "cell's_gap_eV": {"r²SCAN": 2.34, "HSE06": 3.51, "DD-PBE0": 4.83, "HISS": 4.56, "HSE06, relaxed": 3.53}, "charges": [{"charge": "0", "starting_structures": "27", "it_is": "an N₂ molecule", "bonds": ["N–N at 1.094 Å"], "its_anions": [{"atom": "N", "its_metals_(and_how_many_O_each_has)": "none", "Bader_charge_e": -0.05}, {"atom": "N", "its_metals_(and_how_many_O_each_has)": "none", "Bader_charge_e": -0.01}], "from_the_chosen_site_Å": 3.39, "film's_change": {"furthest_move": "O by 0.27 Å"}, "atoms_within_3.5_Å_xyz": "N -0.37 0.35 -0.21; N 0.37 -0.35 0.22; O 2.47 1.14 -0.45; O -2.47 -1.26 0.23; O 0.65 -0.13 2.90; O -1.09 -0.83 -2.82; O 1.85 -1.91 -1.68; Ga -1.50 -2.80 0.25; Ga 2.68 -0.20 -1.72; O -0.45 3.16 -0.22; Zn -2.68 -0.72 -1.63; O -1.90 1.59 2.06; Zn 1.58 2.82 -0.10; Ga 0.25 -2.10 -2.65; O -0.38 -2.95 1.67; Zn -3.08 -0.11 1.66; O 1.46 0.20 -3.17", "its_own_atoms'_wavenumbers_cm⁻¹": [2393, 232, 209, 188, 145, 89], "formation_energy_eV": {"r²SCAN": 0.54, "HSE06": 0.88, "DD-PBE0": 0.83, "HISS": 0.76, "HSE06, relaxed": 0.88}, "to_add_for_a_free_energy_eV": {"against": "1 bar of N₂", "100 °C": 0.58}}], "notes": ["Adding this defect and undoing it lowered the cell by 0.52 eV in r²SCAN, so the search began again from the lower cell, in which the chosen O may have moved, and all values are counted from that."], "note_on_the_runs": "A run of rough relaxations has up to four, with the time of all and the steps of the longest.", "run_times": ["rough r²SCAN relaxations of a search, in our DFT code, 23 runs (174 to 176 atoms): 93 to 2,244 s each on 4 vCPUs (AMD EPYC, Intel Xeon).", "relaxations with a learned potential, and not DFT, 2 runs (176 atoms): 8 s each on one shared H100.", "r²SCAN relaxation and single point, in our DFT code, 2 runs (174 to 176 atoms): 497 to 498 s each on 8 vCPUs (Intel Xeon).", "single points in HSE06, DD-PBE0, HISS, with the search for lower states, in our DFT code, 2 runs (174 to 176 atoms): 45 to 48 s each on one H100.", "HSE06 relaxation and single point, in our DFT code, 2 runs (174 to 176 atoms): 24 to 25 s each on one H100.", "r²SCAN force constants by finite differences, in our DFT code, 2 runs (174 to 176 atoms): 188 to 749 s each on 8 vCPUs (AMD EPYC, Intel Xeon).", "the molecule N₂ in each method, with its modes, in our DFT code (2 atoms): 217 s on 8 vCPUs (AMD EPYC).", "rough r²SCAN relaxations of a search, in our DFT code (174 atoms): 8 s on one H200.", "single points in r²SCAN, HSE06, DD-PBE0, HISS, with the search for lower states, in our DFT code (174 atoms): 119 s on one H100.", "single points in HSE06, with the search for lower states, in our DFT code (174 atoms): 42 s on one H100.", "r²SCAN relaxation and single point, in our DFT code (174 atoms): 11 s on one H200."]}